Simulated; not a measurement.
{"title": "F dissolved in ZrSi₂, between its sites and at its vacancies", "series": ["F in silicides, at vacancies", "F in silicides, between the sites", "Light impurities in ZrSi₂, at Si vacancies", "Light impurities in ZrSi₂, at Zr vacancies", "Light impurities in ZrSi₂, between the sites"], "method": "Plane-wave PAW DFT in VASP 6.6.1, in a neutral periodic cell of the ideal crystal, of fixed size, with no spin–orbit coupling. The supercells have no spin, though PBEsol tested the guest's main structures for a moment. The learned potentials PET-MAD-S 1.6 and PET-OMat-S 1.0 proposed structures and shaped the optimiser's steps, and give none of the values. r²SCAN relaxed them with quicker settings: a coarse 2×2×2 k-mesh, a smearing of 0.2 eV, a cutoff of 400 eV, and softer PAW datasets, some with fewer semicore shells. Those also gave the guest's force constants, by central differences with the host held still. Its final energies are single points at 500 eV, with the recommended or harder datasets, on a 4×4×4 mesh in the coarse mesh's density (Harris's energy), extrapolated from a smearing of 0.1 eV to none. For those each structure was given any symmetry that it had within 0.1 Å, and stretched to those datasets' lattice, which was relaxed at 800 eV. r²SCAN+rVV10, PBEsol and RPBE gave single points at those structures on the coarse mesh, stretched to each one's own lattice (for r²SCAN+rVV10 only to first order, by the pressure), and take r²SCAN's correction for the mesh and its force constants. Each relaxed its own gases and elements.", "search": "Each potential relaxed the guest from starts all over the crystal and within 2.8 Å of each vacancy, and shook the lowest forms. Forms with a neighbour of another element in the vacancy, and the guest at that neighbour's site, were also sought. r²SCAN screened the unlike low ones by single points, and relaxed the likeliest. A lower form can be missed, and the guest meets no other defect or guest. Twenty random cases were searched again, harder and from another seed but with the same potentials. They gave no lower interstitial, and one trap that was 0.04 eV lower. ", "definitions": "A solution energy is that of putting one guest atom in the crystal, in the lowest form found, and is positive where that costs energy. It's static unless it has the zero-point energies, of the guest and the gas alone. At a vacancy the guest may take the empty site or lie beside it, and the removed atom joins its own pure element (diamond-cubic Si; hexagonal close-packed Zr), so those energies are lower in a crystal that is poor in that element, and the sites are not for one equilibrium. A binding energy is that gained when an interstitial guest meets a vacancy that is already there. A solubility is the guests per host atom in equilibrium with 1 bar of each named gas, for an ideal gas and guests that don't meet. Above about −2 it only says how far the guest's activity must fall for the solution to be dilute, and any compound that the guest forms with the host would cap it. Values at a temperature count the guest's own harmonic vibrations and its equivalent places, but not the host's vibrations, expansion, melting or changes of phase, which can be worth a decade or two. A relaxation volume is the defect's swelling of the crystal at a fixed shape: the rise in the cell's pressure times its volume, over the bulk modulus for an even scaling of the perfect crystal. A free crystal's can differ much where the crystal is anisotropic or its atoms shift under pressure, and a small one even in sign. The strain energy is roughly what the even swelling would release, and hasn't been taken off.", "known_errors": "We found no sound measurement for this sort of guest and host, so these values are unchecked. In tests, a still finer mesh moved solution and binding energies by up to 0.07 eV (6%) in eight cases, harder datasets at 600 eV by up to 0.04 eV (1%) in six, and a self-consistent density moved five solution energies by up to 0.03 eV (1%). Seventeen metals' vacancies were within 3% of a second program's. The fine mesh's own correction can be 0.6 eV (20 to 60%), so the other methods, which borrow it, aren't wholly independent. The cell's size wasn't tested. Relaxation volumes come from the coarse mesh, and were up to 12% off for five interstitials, and probably about 20% for copper's vacancy, though one doubtful test gave 50%.", "host": {"name": "ZrSi₂", "structure": "ZrSi₂ type (C49)", "space_group": "Cmcm (63)", "r²SCAN lattice constants, Å": [3.688, 14.867, 3.666], "r²SCAN bulk modulus, under a uniform stretch with no relaxation, GPa": 136, "supercell": "120 sites, about 14 Å or more from their images", "formation energy, eV per atom": {"r²SCAN": -0.66, "r²SCAN+rVV10": -0.68, "PBEsol": -0.76, "RPBE": -0.63}, "r²SCAN mean Bader charges, e": {"Zr": 1.41, "Si": -0.71}}, "forms": {"as an interstitial": {"solution energy, eV": {"from F₂ gas": {"static": {"r²SCAN": -0.93, "r²SCAN+rVV10": -0.97, "PBEsol": -0.45, "RPBE": -0.3}, "with zero-point energies": {"r²SCAN": -0.89, "r²SCAN+rVV10": -0.93, "PBEsol": -0.42, "RPBE": -0.26}}, "from HF, leaving H₂": {"static": {"r²SCAN": 1.9, "r²SCAN+rVV10": 1.85, "PBEsol": 2.35, "RPBE": 2.4}, "with zero-point energies": {"r²SCAN": 1.85, "r²SCAN+rVV10": 1.81, "PBEsol": 2.3, "RPBE": 2.36}}}, "agreement": "r²SCAN, r²SCAN+rVV10, PBEsol and RPBE put the static solution energy from F₂ gas from -0.97 to -0.30 eV, a spread of 72% of r²SCAN's value.", "log₁₀ of the solubility in this form": {"under F₂": {"100 °C": {"r²SCAN": 7.6, "r²SCAN+rVV10": 8.2, "PBEsol": 1.2, "RPBE": -1.0}, "400 °C": {"r²SCAN": 2.2, "r²SCAN+rVV10": 2.5, "PBEsol": -1.3, "RPBE": -2.5}, "800 °C": {"r²SCAN": -0.2, "r²SCAN+rVV10": 0.0, "PBEsol": -2.4, "RPBE": -3.2}}, "under HF and H₂": {"100 °C": {"r²SCAN": -29.8, "r²SCAN+rVV10": -29.2, "PBEsol": -35.9, "RPBE": -36.7}, "400 °C": {"r²SCAN": -18.7, "r²SCAN+rVV10": -18.3, "PBEsol": -22.0, "RPBE": -22.5}, "800 °C": {"r²SCAN": -13.4, "r²SCAN+rVV10": -13.2, "PBEsol": -15.5, "RPBE": -15.8}}}, "r²SCAN's lowest form": {"form": "The guest lies 1.14 Å from the nearest site, which is one of Si.", "guest's nearest atoms' distances, Å": {"Si": [1.71], "Zr": [2.18]}, "guest's Bader charge, e": -0.96, "guest's Bader volume, Å³": 9.4, "quanta of the guest's vibrations, meV": [26, 43, 68], "relaxation volume, Å³": 13.9, "strain energy of the fixed cell, eV": 0.04, "atoms around the guest (x y z from it, Å)": "Si 0.60 -1.60 0.00; Zr -1.91 1.06 0.00; Zr 2.06 1.01 0.00; Si 0.09 1.91 -1.85; Si 0.09 1.91 1.85; Si -1.83 -1.18 -1.89; Si -1.83 -1.18 1.89; Si 2.03 -1.17 -1.89; Si 2.03 -1.17 1.89; Si 0.09 3.35 0.00"}}, "at the Si vacancy": {"site": "Si has 2 kinds of site, and its lowest vacancy found is on the Wyckoff site 4c with or without the guest.", "lone vacancy's formation energy, eV": {"r²SCAN": 0.84, "r²SCAN+rVV10": 0.94, "PBEsol": 1.29, "RPBE": 0.91}, "solution energy, with the making of the vacancy, eV": {"from F₂ gas": {"static": {"r²SCAN": -1.98, "r²SCAN+rVV10": -1.99, "PBEsol": -1.26, "RPBE": -1.33}, "with zero-point energies": {"r²SCAN": -1.97, "r²SCAN+rVV10": -1.97, "PBEsol": -1.24, "RPBE": -1.32}}, "from HF, leaving H₂": {"static": {"r²SCAN": 0.84, "r²SCAN+rVV10": 0.83, "PBEsol": 1.54, "RPBE": 1.36}, "with zero-point energies": {"r²SCAN": 0.77, "r²SCAN+rVV10": 0.77, "PBEsol": 1.47, "RPBE": 1.3}}}, "binding energy, eV": {"static": {"r²SCAN": 1.9, "r²SCAN+rVV10": 1.96, "PBEsol": 2.09, "RPBE": 1.95}, "with zero-point energies": {"r²SCAN": 1.92, "r²SCAN+rVV10": 1.98, "PBEsol": 2.11, "RPBE": 1.97}}, "agreement": "r²SCAN, r²SCAN+rVV10, PBEsol and RPBE put the static binding energy from 1.90 to 2.09 eV, a spread of 10% of r²SCAN's value.", "log₁₀ of the vacancies per host atom that would trap half of the guests": {"100 °C": {"r²SCAN": -26.6, "r²SCAN+rVV10": -27.5, "PBEsol": -29.2, "RPBE": -27.3}, "400 °C": {"r²SCAN": -15.1, "r²SCAN+rVV10": -15.6, "PBEsol": -16.6, "RPBE": -15.5}, "800 °C": {"r²SCAN": -9.8, "r²SCAN+rVV10": -10.1, "PBEsol": -10.7, "RPBE": -10.1}}, "in r²SCAN": {"form": "The guest lies 0.76 Å from the nearest site, which is one of Si. Site with no atom of its own within 0.7 Å: Si (0.8 Å from the guest).", "guest's nearest atoms' distances, Å": {"Zr": [2.23, 2.23], "Si": [2.81, 2.81, 2.84]}, "guest's Bader charge, e": -0.85, "guest's Bader volume, Å³": 10.7, "quanta of the guest's vibrations, meV": [22, 34, 36], "relaxation volume, Å³": -1.2, "strain energy of the fixed cell, eV": 0.0, "atoms around the guest (x y z from it, Å)": "Zr 1.33 -0.25 -1.77; Zr 1.33 -0.25 1.77; Si -0.48 2.09 1.81; Si -0.48 2.09 -1.81; Si 1.42 -2.46 0.00; Zr -2.30 -0.21 -1.87; Zr -2.30 -0.21 1.87; Si -0.48 -2.38 -1.84; Si -0.48 -2.38 1.84; Si 3.20 0.62 0.00; Si -2.29 -2.34 0.00; Zr 1.39 2.98 0.00"}}, "at the Zr vacancy": {"lone vacancy's formation energy, eV": {"r²SCAN": 3.66, "r²SCAN+rVV10": 3.74, "PBEsol": 3.68, "RPBE": 3.37}, "solution energy, with the making of the vacancy, eV": {"from F₂ gas": {"static": {"r²SCAN": 1.49, "r²SCAN+rVV10": 1.46, "PBEsol": 1.66, "RPBE": 1.71}, "with zero-point energies": {"r²SCAN": 1.52, "r²SCAN+rVV10": 1.49, "PBEsol": 1.69, "RPBE": 1.75}}, "from HF, leaving H₂": {"static": {"r²SCAN": 4.31, "r²SCAN+rVV10": 4.28, "PBEsol": 4.46, "RPBE": 4.41}, "with zero-point energies": {"r²SCAN": 4.26, "r²SCAN+rVV10": 4.23, "PBEsol": 4.41, "RPBE": 4.36}}}, "binding energy, eV": {"static": {"r²SCAN": 1.24, "r²SCAN+rVV10": 1.31, "PBEsol": 1.57, "RPBE": 1.37}, "with zero-point energies": {"r²SCAN": 1.24, "r²SCAN+rVV10": 1.32, "PBEsol": 1.57, "RPBE": 1.37}}, "agreement": "r²SCAN, r²SCAN+rVV10, PBEsol and RPBE put the static binding energy from 1.24 to 1.57 eV, a spread of 27% of r²SCAN's value.", "log₁₀ of the vacancies per host atom that would trap half of the guests": {"100 °C": {"r²SCAN": -17.6, "r²SCAN+rVV10": -18.5, "PBEsol": -22.0, "RPBE": -19.2}, "400 °C": {"r²SCAN": -10.1, "r²SCAN+rVV10": -10.6, "PBEsol": -12.6, "RPBE": -11.0}, "800 °C": {"r²SCAN": -6.6, "r²SCAN+rVV10": -6.9, "PBEsol": -8.2, "RPBE": -7.2}}, "in r²SCAN": {"form": "The guest is on a site of Zr, 0.1 Å from its centre. Site with no atom of its own within 0.7 Å: Si (2.7 Å from the guest). An atom of Si (1.7 Å from the guest) lies off the sites, or shares one.", "guest's nearest atoms' distances, Å": {"Si": [1.68]}, "guest's Bader charge, e": -0.95, "guest's Bader volume, Å³": 10.0, "quanta of the guest's vibrations, meV": [32, 35, 66], "relaxation volume, Å³": -3.5, "strain energy of the fixed cell, eV": 0.0, "atoms around the guest (x y z from it, Å)": "Si -1.15 0.14 1.22; Si 1.80 0.70 1.76; Si 1.76 0.66 -1.82; Si -1.74 0.73 -1.85; Si -1.84 2.17 0.03; Si -1.81 -2.22 -0.02; Si 0.03 -2.19 -1.84; Si 1.84 -2.20 -0.04; Si 0.02 -2.24 1.79; Si 1.87 2.23 -0.05"}}}, "run_times": ["a perfect crystal, relaxed in r²SCAN in VASP, 4 runs (2 to 6 atoms): 74 to 1,151 s each on 32 vCPUs (AMD EPYC, Intel Xeon).", "a perfect crystal, relaxed in PBEsol in VASP, 3 runs (2 to 6 atoms): 35 to 1,003 s each on 32 vCPUs (AMD EPYC).", "a perfect crystal, relaxed in RPBE in VASP, 3 runs (2 to 6 atoms): 33 to 723 s each on 32 vCPUs (AMD EPYC, Intel Xeon).", "a perfect crystal, relaxed in r²SCAN+rVV10 in VASP, 3 runs (2 to 6 atoms): 77 to 1,486 s each on 32 vCPUs (AMD EPYC).", "a reference gas, relaxed in r²SCAN in VASP, with its vibrations, 3 runs (2 atoms): 197 to 355 s each on 16 vCPUs (AMD EPYC, Intel Xeon).", "a reference gas, relaxed in PBEsol in VASP, with its vibrations, 3 runs (2 atoms): 142 to 195 s each on 16 vCPUs (AMD EPYC, Intel Xeon).", "a reference gas, relaxed in RPBE in VASP, with its vibrations, 3 runs (2 atoms): 90 to 153 s each on 16 vCPUs (AMD EPYC).", "a reference gas, relaxed in r²SCAN+rVV10 in VASP, with its vibrations, 3 runs (2 atoms): 550 to 829 s each on 16 vCPUs (AMD EPYC).", "single points in r²SCAN and r²SCAN+rVV10 in VASP, with Bader charges by critic2, and r²SCAN's levels on the fine mesh, 9 runs (119 to 121 atoms): 3,557 to 10,624 s each on 32 vCPUs (AMD EPYC, Intel Xeon).", "a PBEsol single point in VASP, on the coarse mesh, 9 runs (119 to 121 atoms): 713 to 823 s each on 16 vCPUs (AMD EPYC, Intel Xeon).", "a RPBE single point in VASP, on the coarse mesh, 9 runs (119 to 121 atoms): 658 to 1,136 s each on 16 vCPUs (AMD EPYC, Intel Xeon).", "a search for forms and paths with the learned potential PET-MAD-S 1.6, which only proposes structures (121 atoms): 2,601 s on 8 vCPUs (AMD EPYC).", "a search for forms and paths with the learned potential PET-OMat-S 1.0, which only proposes structures (121 atoms): 761 s on 8 vCPUs (Intel Xeon).", "the choice of the next runs, with any further paths from the learned potential PET-MAD-S 1.6, 5 runs: 2 to 4 s each on 4 vCPUs (AMD EPYC, Intel Xeon).", "a r²SCAN single point in VASP, to screen a proposed structure, 68 runs (119 to 121 atoms): 585 to 2,044 s each on 16 vCPUs (AMD EPYC, Intel Xeon).", "a r²SCAN relaxation in VASP, with the guest's force constants, 6 runs (120 to 121 atoms): 2,589 to 7,440 s each on 32 vCPUs (AMD EPYC).", "a r²SCAN search for a saddle in VASP, with the guest's force constants and a descent to its ends, 4 runs (121 atoms): 4,084 to 8,245 s each on 32 vCPUs (AMD EPYC, Intel Xeon).", "a r²SCAN search for a saddle in VASP, from an elastic band, with the guest's force constants and a descent to its ends (121 atoms): 39,935 s on 32 vCPUs (AMD EPYC).", "PBEsol single points in VASP, with and without spin, 4 runs (120 to 121 atoms): 1,634 to 4,808 s each on 16 vCPUs (AMD EPYC, Intel Xeon).", "a search for single sites' forms with the learned potential PET-MAD-S 1.6, which only proposes structures, 2 runs (119 atoms): 429 to 802 s each on 4 vCPUs (AMD EPYC).", "a search for single sites' forms with the learned potential PET-OMat-S 1.0, which only proposes structures, 2 runs (119 atoms): 279 to 476 s each on 4 vCPUs (AMD EPYC).", "a r²SCAN relaxation in VASP, 2 runs (119 atoms): 895 to 1,904 s each on 32 vCPUs (AMD EPYC, Intel Xeon).", "a search for the guest's forms at a vacancy with the learned potential PET-MAD-S 1.6, which only proposes structures, 4 runs (120 atoms): 247 to 338 s each on 8 vCPUs (AMD EPYC).", "a search for the guest's forms at a vacancy with the learned potential PET-OMat-S 1.0, which only proposes structures, 2 runs (120 atoms): 201 to 218 s each on 8 vCPUs (AMD EPYC)."]}